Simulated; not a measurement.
{"formula": "Ba3ZnPtO6", "space_group": "R-3c", "property": "elastic stiffness", "method": {"name": "r²SCAN, from the stresses under strains of about 1% with the atoms relaxed, at 0 K", "program": "dft", "known_error": "In our tests of r²SCAN on semiconductors and insulators without moments, the bulk modulus was typically 6% from the measured one (167 crystals), and the shear modulus 4%, mostly too high (57)."}, "notes": ["The constants are the independent ones, in Voigt's notation, with x along a and y in the plane of a and b.", "The first three moduli are a polycrystal's, as Hill's means of Reuss's and Voigt's bounds, and they give the sound speeds and the Debye temperature. The hydrostatic bulk modulus is a single crystal's, in the limit of zero pressure. The minimum conductivity is Cahill's estimate of what vibrations alone would carry in the same solid fully disordered, at high temperature, and isn't the crystal's.", "An elastically stable crystal can still have unstable vibrations.", "The values leave out spin–orbit coupling.", "The remaining notes are on the crystal's structure and ground state.", "In our tests on compounds of Rh, Ir, Pd, Pt or Au with oxygen or a halogen, the gap in r²SCAN was typically 30 to 50% narrower than HSE06's, which may itself be too wide.", "With spin–orbit coupling a gap in r²SCAN is usually too narrow, so it needn't be nearer the real one than the gap without."], "values": {"bulk_modulus_GPa": 111, "shear_modulus_GPa": 39.9, "young_modulus_GPa": 107, "poisson_ratio": 0.34, "elastically_stable": true, "elastic_constants_GPa": {"C11": 183, "C12": 84.2, "C13": 62.0, "C33": 216, "C44": 23.2, "C14": -1.9}, "density_g_per_cm3": 7.52, "hydrostatic_bulk_modulus_GPa": 111, "bulk_modulus_bounds_GPa": [111, 111], "shear_modulus_bounds_GPa": [35.6, 44.1], "universal_anisotropy_index": 1.2, "bulk_over_shear_modulus": 2.78, "young_moduli_along_x_y_z_GPa": [138, 138, 187], "linear_compressibilities_along_x_y_z_per_TPa": [3.08, 3.08, 2.86], "longitudinal_sound_speed_km_per_s": 4.67, "transverse_sound_speed_km_per_s": 2.3, "mean_sound_speed_km_per_s": 2.59, "debye_temperature_K": 309, "minimum_lattice_thermal_conductivity_W_per_m_K": 0.83}, "structure": {"cell": {"a": 10.118, "c": 11.49}, "sites": [["Ba", "18e", 0.3621, 0, 0.25], ["Zn", "6a", 0, 0, 0.25], ["Pt", "6b", 0, 0, 0], ["O", "36f", 0.0161, 0.1619, 0.3856]], "relaxed_in": "r²SCAN", "starting_structure": "a guess, made by putting other elements into another crystal's structure, and relaxing or resizing it with learned potentials"}, "ground_state": {"method": "r²SCAN", "program": "dft", "energy_above_hull_meV_per_atom": 0, "magnetic_order": "none"}, "run_times": {"this_property": ["r²SCAN relaxation in a fixed cell for the elastic constants, 5 runs (22 atoms, 54 k-points): from 11 s (2 steps) to 22 s (5 steps) on 16 vCPUs (AMD EPYC), summing to 86 s."]}}